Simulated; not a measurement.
{"material": "P4₂/mnm MoO₂(001) on Ia-3 Lu₂O₃(100)", "family": "metals on semiconductors and insulators", "design": {"substrate": "Lu2O3", "film": "MoO2 P4_2/mnm", "fit": 1}, "method": "One abrupt interface between two stoichiometric slabs in vacuum, at 0 K, with the film strained to the substrate. Indices are on the axes of each space group's standard setting. Each crystal was relaxed beforehand in r²SCAN+rVV10 in VASP. The learned potential PET-MAD ranked its faces and endings, and with D3 chose the arrangement, and but for magnetic metals and some other magnets set the film's thinning and inner displacements and each slab's far face, which DFT holds as they are. r²SCAN+rVV10 in our DFT code (PAW, 480 eV, dipole correction) relaxed up to 6 Å on each side of the interface, and the same atoms of each slab alone, for up to three pairs of endings. The values are those of the pair with the highest work of separation less the cost of its two cuts, which is the potential's less what the bare slabs gain in DFT. Band edges are those of the unstrained bulk crystals in HSE06, plus any spin–orbit shift from r²SCAN in VASP, lined up by the atoms' potentials in each slab's middle, and followed to the interface along any field there.", "check_against_measurements": {"summary": "The barriers were compared with published measurements on 249 pairs, whatever face was measured and with a pair's two barriers related by its measured gap, and were 0.45 eV off for electrons and 0.53 for holes (root mean square), with the largest misses on wide gaps. Their differences between two substrates under one metal beat predicting none, though for electrons only narrowly without the gaps of over 5 eV, but those between two metals on one substrate didn't: they were 0.44 eV off against 0.38, though 70% of those measured at 0.2 eV or more had the right sign. The works were compared with those of 62 pairs, mostly from liquid drops on ceramics or glass and then raised by 28% (the median by which the solid metals' calculated surface energies exceed their liquids' measured surface tensions), and were 0.76 J/m² too high on average, most of all on nitrides, SiC and diamond, and their differences were worse than predicting none (1.04 against 0.54 J/m²). The dipole is unchecked. Where two metals' barriers were calculated to differ by 0.65 eV or more, the measured difference was typically a third of that, so a ranking of metals is the calculation's, and may not hold in real contacts. The 25 electron barriers that were calculated at 0.6 eV or less, with 1.5 eV or more for holes, were 0.5 eV too low on average. About a fifth of the library was added after this comparison: most of its magnets, ordered alloys and semimetals, every crystal of over 24 atoms, and those with Pr, Nd or a noble gas. Eleven electron barriers with those metals, seven of them Cr's, were then 0.77 eV off, or 0.43 without Cr on BN, which was 2.2 eV too low. Three more were stopped unfinished.", "properties": {"electron barrier": {"bar": "missed, with an error in a change of substrate of 0.63 eV, against a bar of 0.40 and 1.31 for predicting no change", "least_change_taken_as_resolved": "0.65 eV"}, "hole barrier": {"bar": "missed, with an error in a change of substrate of 0.80 eV, against a bar of 0.40 and 1.71 for predicting no change", "least_change_taken_as_resolved": "0.8 eV"}}, "failed": {"a barrier's change between two metals on one substrate": "an error of 0.44 eV, against a bar of 0.40 and 0.38 for predicting no change", "work of separation": "an error in a change of 1.04 J/m², against a bar of 0.45 and 0.54 for predicting no change"}}, "warnings": ["MoO₂ is taken to have no magnetic order, and so has no spin here, whether or not r²SCAN would give it a moment.", "The 4f electrons of Lu are held in the core, as for a trivalent atom, by pslibrary's PAW files with an added f projector that was set by agreement with VASP.", "Only those faces of Lu₂O₃ that have small cells were tried, so it may have one of lower energy.", "Nothing tests how far the two crystals would react in time, or whether this interface could be grown. Other faces, endings or oxygen contents can give very different values."], "caution": "Some of these results are doubtful; see the notes after them.", "substrate": {"formula": "Lu2O3", "space_group": "Ia-3", "face": "(100)", "cells_in_the_ending": 1, "outer_planes_before_relaxing": "O, Lu₂ at 1.2 Å, Lu₂ at 1.6 Å, O₇ at 2.4 Å (the cut goes through a plane of O₈, and leaves it partly filled, with O)", "on_the_relaxed_bare_face": "each element's outermost atom lies at a depth of 0.0 Å for O and 1.2 Å for Lu", "hse06_gap_eV": 5.72, "r2scan_rvv10_gap_without_spin_orbit_coupling_eV": 4.64, "spin_orbit_coupling_included": true, "bare_ionisation_energy_eV": 5.89, "bare_electron_affinity_eV": 0.17}, "film": {"formula": "MoO2", "space_group": "P4_2/mnm", "face": "(001)", "cells_in_the_ending": 1, "outer_planes_before_relaxing": "MoO₂, MoO₂ at 1.4 Å, MoO₂ at 2.7 Å", "on_the_relaxed_bare_face": "each element's outermost atom lies at a depth of 0.0 Å for O and 1.4 Å for Mo", "note": "The lattice lengths are the unstrained crystal's, and the bare levels the strained film's.", "bare_work_function_eV": 4.86}, "fit": "4 cells of MoO₂(001) on 1 of Lu₂O₃(100), with [100] along [001], in 104.8 Å² and 268 atoms; the film is strained by +4.2% and +4.2% in the plane and −2.2% along its normal", "values": {"electron_barrier_eV": 2.38, "hole_barrier_eV": 3.34, "work_of_separation_J_per_m2": 1.76, "shortest_distance_across_A": 1.76, "interface_dipole_eV": 2.31}, "standard_errors": {"electron_barrier_eV": 0.05, "hole_barrier_eV": 0.05, "interface_dipole_eV": 0.05}, "definitions": {"electron_barrier_eV": "The substrate's conduction edge less the Fermi level.", "hole_barrier_eV": "The Fermi level less the substrate's valence edge.", "work_of_separation_J_per_m2": "The energy to part the interface into two relaxed slabs, with the film still strained.", "shortest_distance_across_A": "The shortest distance between an atom of the substrate and one of the film.", "interface_dipole_eV": "How far joining raises the film's levels against the substrate's, from where a common vacuum level puts them.", "standard_errors": "Rough allowances for tied endings, a field in a slab, charge in r²SCAN's bands or a semimetal's gap on the k-mesh. They aren't statistical, and leave out the method's own error."}, "search": ["the learned potential PET-MAD, with D3's dispersion, relaxed 64 placings of 2 pairs of endings, and has a work of separation of 1.81 J/m² for this one", "Lu₂O₃ ends, before relaxing and in one cell of its face, in O, Lu₂ at 1.2 Å, Lu₂ at 1.6 Å, O₇ at 2.4 Å (the cut goes through a plane of O₈, and leaves it partly filled, with O)", "MoO₂ ends, before relaxing and in one cell of its face, in MoO₂, MoO₂ at 1.4 Å, MoO₂ at 2.7 Å"], "other_endings": ["in the same DFT with Lu₂O₃ ending in O₂, Lu₂ at 1.2 Å, Lu₂ at 1.6 Å, O₆ at 2.4 Å (the cut goes through a plane of O₈, and leaves it partly filled, with O₂), which ranks 0.10 J/m² behind: electron barrier 2.46 eV, hole barrier 3.26 eV, dipole +0.31 eV and work of separation 1.59 J/m², with a bare ionisation energy of 7.80 eV for Lu₂O₃ and Mo–O nearest across (its joined cell's furthest atom, of O, moved 1.66 Å; less sure, for states deep in a bare slab's gap, a rearranged joined cell and a rearranged bare slab)"], "bonding": "shortest distance across 1.76 Å (Mo–O, the film's atom first); contacts within 1.17 times their covalent radii and 0.7 Å of both atoms' shortest: Mo–O 2.9 per nm² at 1.76–2.06 Å, O–Lu 6.7 per nm² at 2.21–2.44 Å", "structure": {"cell_A": [[10.239, 0.0, 0.0], [0.0, 10.239, 0.0], [0.0, 0.0, 48.0]], "symbols": "O Lu Lu Lu Lu O O O O O O O O O O O Lu Lu Lu Lu Lu Lu Lu Lu O O O O O O O O O O O O Lu Lu Lu Lu Lu Lu Lu Lu O O O O O O O O O O O O Lu Lu Lu Lu Lu Lu Lu Lu O O O O O O O O O O O O Lu Lu Lu Lu Lu Lu Lu Lu O O O O O O O O O O O O Lu Lu Lu Lu Lu Lu Lu Lu O O O O O O O O O O O O Lu Lu Lu Lu Lu Lu Lu Lu O O O O O O O O O O O O Lu Lu Lu Lu Lu Lu Lu Lu O O O O O O O O O O O Lu Lu Lu Lu O Mo O O Mo O O Mo O O Mo O O Mo O O Mo O O Mo O O Mo O O Mo O O Mo O O Mo O O Mo O O Mo O O Mo O O Mo O O Mo O O Mo O O Mo O O Mo O O Mo O O Mo O O Mo O O Mo O O Mo O O Mo O O Mo O O Mo O O Mo O O Mo O O Mo O O Mo O O Mo O O Mo O O Mo O O Mo O O Mo O O", "substrate_atoms": 160, "positions_from_the_learned_potential_A": [[8.64, 6.4, 6.98], [4.77, 7.44, 8.19], [9.75, 7.62, 8.19], [2.53, 0.13, 8.52], [7.92, 5.1, 8.44], [1.36, 8.55, 8.92], [9.25, 3.62, 9.2], [6.37, 6.76, 9.14], [3.85, 1.58, 9.16], [3.63, 6.19, 9.25], [8.79, 9.01, 9.27], [6.96, 0.85, 9.41], [6.46, 4.0, 9.63], [1.24, 1.13, 9.72], [9.1, 6.34, 9.75], [4.07, 9.03, 9.28], [7.63, 7.8, 10.63], [7.76, 2.46, 10.37], [2.67, 2.43, 10.68], [2.55, 7.62, 10.59], [5.29, 0.43, 10.41], [10.12, 4.73, 10.74], [10.18, 9.93, 10.59], [5.22, 5.33, 10.6], [9.19, 1.22, 11.68], [4.03, 3.87, 11.64], [6.14, 9.03, 11.64], [1.13, 6.34, 11.59], [3.58, 1.1, 11.98], [1.57, 9.1, 11.9], [6.69, 6.24, 11.96], [8.69, 4.01, 12.02], [3.88, 6.68, 12.06], [6.37, 1.62, 12.05], [8.98, 8.69, 12.11], [1.26, 3.55, 11.97], [2.58, 5.12, 12.85], [7.64, 0.05, 12.84], [9.9, 2.55, 13.2], [0.33, 7.69, 13.18], [5.44, 7.68, 13.18], [4.82, 2.54, 13.19], [7.67, 5.12, 13.54], [2.56, 10.23, 13.52], [6.35, 3.56, 14.32], [3.89, 8.68, 14.32], [1.23, 1.56, 14.32], [9.01, 6.68, 14.32], [6.68, 9.13, 14.45], [8.68, 1.11, 14.45], [3.56, 4.01, 14.45], [1.56, 6.23, 14.45], [1.11, 9.01, 14.78], [6.23, 6.35, 14.78], [4.01, 1.23, 14.78], [9.13, 3.89, 14.78], [2.56, 2.56, 15.78], [2.56, 7.68, 15.78], [7.68, 7.68, 15.78], [7.68, 2.56, 15.78], [0.0, 5.46, 15.78], [5.12, 9.9, 15.78], [5.12, 4.78, 15.78], [0.0, 0.34, 15.78], [4.01, 6.35, 16.77], [9.13, 9.01, 16.77], [1.11, 3.89, 16.77], [6.23, 1.23, 16.77], [8.68, 6.23, 17.11], [6.68, 4.01, 17.11], [1.56, 1.11, 17.11], [3.56, 9.13, 17.11], [9.01, 1.56, 17.23], [1.23, 6.68, 17.23], [3.89, 3.56, 17.23], [6.35, 8.68, 17.23], [7.68, 0.0, 18.0], [2.56, 5.12, 18.0], [4.78, 7.68, 18.34], [5.46, 2.56, 18.34], [0.34, 2.56, 18.34], [9.9, 7.68, 18.34], [2.56, 0.0, 18.67], [7.68, 5.12, 18.67], [1.23, 8.68, 19.44], [9.01, 3.56, 19.44], [6.35, 6.68, 19.44], [3.89, 1.56, 19.44], [1.56, 4.01, 19.56], [3.56, 6.23, 19.56], [8.68, 9.13, 19.56], [6.68, 1.11, 19.56], [6.23, 3.89, 19.9], [1.11, 1.23, 19.9], [9.13, 6.35, 19.9], [4.01, 9.01, 19.9], [7.68, 7.68, 20.9], [7.68, 2.56, 20.9], [2.56, 2.56, 20.9], [2.56, 7.68, 20.9], [5.12, 0.34, 20.9], [0.0, 4.78, 20.9], [0.0, 9.9, 20.9], [5.12, 5.46, 20.9], [9.13, 1.23, 21.89], [4.01, 3.89, 21.89], [6.23, 9.01, 21.89], [1.11, 6.35, 21.89], [3.56, 1.11, 22.23], [1.56, 9.13, 22.23], [6.68, 6.23, 22.23], [8.68, 4.01, 22.23], [3.89, 6.68, 22.35], [6.35, 1.56, 22.35], [9.01, 8.68, 22.35], [1.23, 3.56, 22.35], [2.59, 5.09, 23.12], [7.68, 0.02, 23.13], [9.92, 2.54, 23.45], [0.31, 7.65, 23.45], [5.42, 7.66, 23.52], [4.78, 2.55, 23.48], [7.66, 5.13, 23.83], [2.62, 10.19, 23.82], [6.37, 3.51, 24.62], [3.91, 8.64, 24.86], [1.29, 1.51, 24.49], [8.99, 6.67, 24.72], [6.68, 9.14, 24.72], [8.7, 1.14, 24.73], [3.56, 3.97, 24.69], [1.58, 6.22, 24.67], [1.12, 8.94, 24.98], [6.2, 6.35, 25.06], [4.08, 1.18, 25.01], [9.12, 3.86, 24.99], [2.62, 2.51, 26.08], [2.43, 7.58, 26.18], [7.6, 7.8, 26.12], [7.67, 2.63, 26.03], [0.11, 5.36, 25.9], [5.26, 9.94, 26.09], [5.09, 4.75, 26.15], [0.06, 0.21, 25.92], [3.59, 5.98, 26.94], [8.83, 9.35, 26.87], [1.07, 3.83, 27.07], [6.45, 1.2, 27.18], [6.84, 4.06, 27.4], [1.51, 0.99, 27.24], [2.99, 7.88, 28.65], [8.89, 1.73, 28.67], [0.81, 6.68, 27.33], [4.23, 3.07, 27.35], [6.22, 8.67, 27.49], [7.59, 10.06, 28.46], [2.15, 5.43, 28.38], [5.79, 2.76, 28.63], [0.73, 2.28, 28.68], [2.33, 3.52, 29.27], [3.25, 2.48, 40.77], [7.06, 6.29, 41.01], [4.55, 3.78, 41.02], [5.81, 5.04, 39.68], [7.24, 3.62, 39.69], [4.39, 6.46, 39.69], [3.25, 2.48, 38.35], [6.93, 6.16, 38.4], [4.69, 3.91, 38.4], [5.81, 5.04, 37.2], [7.26, 3.59, 37.03], [4.37, 6.48, 37.04], [3.25, 2.48, 35.65], [6.92, 6.16, 35.65], [4.69, 3.91, 35.65], [5.85, 5.02, 34.22], [7.27, 3.57, 34.28], [4.38, 6.46, 34.34], [3.28, 2.49, 33.07], [6.93, 6.18, 32.95], [4.68, 3.89, 33.01], [5.73, 5.0, 31.76], [7.26, 3.63, 31.57], [4.3, 6.55, 31.6], [3.19, 2.58, 30.65], [6.72, 6.0, 30.22], [4.78, 3.75, 30.39], [3.25, 7.6, 40.77], [7.06, 1.17, 41.01], [4.55, 8.9, 41.02], [5.81, 10.16, 39.68], [7.24, 8.74, 39.69], [4.39, 1.34, 39.69], [3.25, 7.6, 38.35], [6.93, 1.04, 38.4], [4.69, 9.03, 38.4], [5.81, 10.16, 37.2], [7.26, 8.71, 37.03], [4.37, 1.36, 37.04], [3.25, 7.6, 35.65], [6.92, 1.04, 35.65], [4.69, 9.03, 35.65], [5.81, 10.16, 34.22], [7.28, 8.76, 34.32], [4.38, 1.36, 34.35], [3.26, 7.58, 33.19], [6.93, 1.04, 32.94], [4.66, 9.03, 33.03], [5.73, 10.17, 31.73], [7.19, 8.65, 31.63], [4.34, 1.32, 31.68], [3.3, 7.77, 30.36], [6.74, 1.11, 30.19], [4.63, 9.04, 30.48], [8.37, 2.48, 40.77], [1.94, 6.29, 41.01], [9.67, 3.78, 41.02], [0.69, 5.04, 39.68], [2.12, 3.62, 39.69], [9.51, 6.46, 39.69], [8.37, 2.48, 38.35], [1.81, 6.16, 38.4], [9.81, 3.91, 38.4], [0.69, 5.04, 37.2], [2.14, 3.59, 37.03], [9.49, 6.48, 37.04], [8.37, 2.48, 35.65], [1.8, 6.16, 35.65], [9.81, 3.91, 35.65], [0.69, 5.03, 34.21], [2.13, 3.6, 34.36], [9.51, 6.49, 34.32], [8.37, 2.46, 32.93], [1.81, 6.21, 33.02], [9.83, 3.89, 32.96], [0.75, 5.08, 31.74], [2.17, 3.69, 31.79], [9.41, 6.45, 31.57], [8.45, 2.53, 30.51], [1.88, 6.19, 30.43], [9.85, 3.78, 30.31], [8.37, 7.6, 40.77], [1.94, 1.17, 41.01], [9.67, 8.9, 41.02], [0.69, 10.16, 39.68], [2.12, 8.74, 39.69], [9.51, 1.34, 39.69], [8.37, 7.6, 38.35], [1.81, 1.04, 38.4], [9.81, 9.03, 38.4], [0.69, 10.16, 37.2], [2.14, 8.71, 37.03], [9.49, 1.36, 37.04], [8.37, 7.6, 35.65], [1.8, 1.04, 35.65], [9.81, 9.03, 35.65], [0.67, 10.17, 34.26], [2.11, 8.74, 34.36], [9.46, 1.36, 34.3], [8.41, 7.66, 33.06], [1.82, 1.07, 33.02], [9.83, 9.03, 32.9], [0.82, 0.01, 31.81], [2.16, 8.72, 31.58], [9.46, 1.21, 31.52], [7.97, 7.22, 30.6], [1.8, 1.19, 30.41], [8.67, 8.26, 29.38]], "relaxed_positions_A": [[8.64, 6.4, 6.98], [4.77, 7.44, 8.19], [9.75, 7.62, 8.19], [2.53, 0.13, 8.52], [7.92, 5.1, 8.44], [1.36, 8.55, 8.92], [9.25, 3.62, 9.2], [6.37, 6.76, 9.14], [3.85, 1.58, 9.16], [3.63, 6.19, 9.25], [8.79, 9.01, 9.27], [6.96, 0.85, 9.41], [6.46, 4.0, 9.63], [1.24, 1.13, 9.72], [9.1, 6.34, 9.75], [4.07, 9.03, 9.28], [7.63, 7.8, 10.63], [7.76, 2.46, 10.37], [2.67, 2.43, 10.68], [2.55, 7.62, 10.59], [5.29, 0.43, 10.41], [10.12, 4.73, 10.74], [10.18, 9.93, 10.59], [5.22, 5.33, 10.6], [9.19, 1.22, 11.68], [4.03, 3.87, 11.64], [6.14, 9.03, 11.64], [1.13, 6.34, 11.59], [3.58, 1.1, 11.98], [1.57, 9.1, 11.9], [6.69, 6.24, 11.96], [8.69, 4.01, 12.02], [3.88, 6.68, 12.06], [6.37, 1.62, 12.05], [8.98, 8.69, 12.11], [1.26, 3.55, 11.97], [2.58, 5.12, 12.85], [7.64, 0.05, 12.84], [9.9, 2.55, 13.2], [0.33, 7.69, 13.18], [5.44, 7.68, 13.18], [4.82, 2.54, 13.19], [7.67, 5.12, 13.54], [2.56, 10.23, 13.52], [6.35, 3.56, 14.32], [3.89, 8.68, 14.32], [1.23, 1.56, 14.32], [9.01, 6.68, 14.32], [6.68, 9.13, 14.45], [8.68, 1.11, 14.45], [3.56, 4.01, 14.45], [1.56, 6.23, 14.45], [1.11, 9.01, 14.78], [6.23, 6.35, 14.78], [4.01, 1.23, 14.78], [9.13, 3.89, 14.78], [2.56, 2.56, 15.78], [2.56, 7.68, 15.78], [7.68, 7.68, 15.78], [7.68, 2.56, 15.78], [0.0, 5.46, 15.78], [5.12, 9.9, 15.78], [5.12, 4.78, 15.78], [0.0, 0.34, 15.78], [4.01, 6.35, 16.77], [9.13, 9.01, 16.77], [1.11, 3.89, 16.77], [6.23, 1.23, 16.77], [8.68, 6.23, 17.11], [6.68, 4.01, 17.11], [1.56, 1.11, 17.11], [3.56, 9.13, 17.11], [9.01, 1.56, 17.23], [1.23, 6.68, 17.23], [3.89, 3.56, 17.23], [6.35, 8.68, 17.23], [7.68, 0.0, 18.0], [2.56, 5.12, 18.0], [4.78, 7.68, 18.34], [5.46, 2.56, 18.34], [0.34, 2.56, 18.34], [9.9, 7.68, 18.34], [2.56, 0.0, 18.67], [7.68, 5.12, 18.67], [1.23, 8.68, 19.44], [9.01, 3.56, 19.44], [6.35, 6.68, 19.44], [3.89, 1.56, 19.44], [1.56, 4.01, 19.56], [3.56, 6.23, 19.56], [8.68, 9.13, 19.56], [6.68, 1.11, 19.56], [6.23, 3.89, 19.9], [1.11, 1.23, 19.9], [9.13, 6.35, 19.9], [4.01, 9.01, 19.9], [7.68, 7.68, 20.9], [7.68, 2.56, 20.9], [2.56, 2.56, 20.9], [2.56, 7.68, 20.9], [5.12, 0.34, 20.9], [0.0, 4.78, 20.9], [0.0, 9.9, 20.9], [5.12, 5.46, 20.9], [9.13, 1.23, 21.89], [4.01, 3.89, 21.89], [6.23, 9.01, 21.89], [1.11, 6.35, 21.89], [3.56, 1.11, 22.23], [1.56, 9.13, 22.23], [6.68, 6.23, 22.23], [8.68, 4.01, 22.23], [3.89, 6.68, 22.35], [6.35, 1.56, 22.35], [9.01, 8.68, 22.35], [1.23, 3.56, 22.35], [2.59, 5.09, 23.1], [7.69, 0.02, 23.1], [9.92, 2.54, 23.44], [0.33, 7.67, 23.44], [5.43, 7.65, 23.5], [4.77, 2.55, 23.45], [7.66, 5.13, 23.82], [2.61, 10.2, 23.81], [6.36, 3.52, 24.58], [3.92, 8.65, 24.83], [1.27, 1.5, 24.47], [9.0, 6.66, 24.7], [6.69, 9.13, 24.67], [8.69, 1.14, 24.7], [3.55, 3.96, 24.65], [1.59, 6.24, 24.63], [1.13, 8.95, 24.97], [6.21, 6.33, 25.03], [4.06, 1.18, 24.98], [9.11, 3.86, 24.98], [2.6, 2.51, 26.02], [2.46, 7.56, 26.13], [7.6, 7.8, 26.07], [7.65, 2.62, 25.96], [0.14, 5.36, 25.86], [5.28, 9.95, 26.02], [5.07, 4.73, 26.08], [0.06, 0.22, 25.91], [3.58, 5.94, 26.83], [8.82, 9.34, 26.81], [1.1, 3.84, 27.02], [6.47, 1.19, 27.12], [6.8, 4.02, 27.35], [1.49, 1.05, 27.2], [3.05, 7.79, 28.58], [8.98, 1.58, 28.66], [0.84, 6.68, 27.26], [4.19, 3.08, 27.29], [6.23, 8.69, 27.4], [7.61, 10.03, 28.4], [2.17, 5.46, 28.33], [5.75, 2.72, 28.53], [0.73, 2.33, 28.64], [2.25, 3.61, 29.29], [3.25, 2.5, 40.69], [7.06, 6.32, 40.93], [4.55, 3.81, 40.94], [5.82, 5.07, 39.6], [7.24, 3.64, 39.61], [4.39, 6.49, 39.61], [3.26, 2.51, 38.27], [6.94, 6.19, 38.32], [4.69, 3.94, 38.32], [5.81, 5.07, 37.12], [7.26, 3.62, 36.95], [4.37, 6.51, 36.96], [3.25, 2.51, 35.57], [6.93, 6.18, 35.57], [4.69, 3.94, 35.57], [5.85, 5.05, 34.13], [7.29, 3.6, 34.2], [4.4, 6.48, 34.25], [3.28, 2.53, 33.02], [6.95, 6.2, 32.86], [4.69, 3.91, 32.94], [5.77, 4.96, 31.68], [7.24, 3.63, 31.54], [4.29, 6.57, 31.48], [3.16, 2.6, 30.59], [6.65, 5.98, 30.09], [4.76, 3.68, 30.29], [3.25, 7.62, 40.69], [7.06, 1.2, 40.93], [4.55, 8.93, 40.94], [5.82, 10.19, 39.6], [7.24, 8.76, 39.61], [4.39, 1.37, 39.61], [3.26, 7.63, 38.27], [6.94, 1.07, 38.32], [4.69, 9.06, 38.32], [5.81, 10.19, 37.12], [7.26, 8.74, 36.95], [4.37, 1.39, 36.96], [3.25, 7.63, 35.57], [6.93, 1.07, 35.57], [4.69, 9.06, 35.57], [5.81, 10.2, 34.17], [7.29, 8.79, 34.26], [4.38, 1.39, 34.27], [3.25, 7.61, 33.14], [6.92, 1.07, 32.87], [4.66, 9.05, 32.97], [5.69, 10.21, 31.69], [7.18, 8.66, 31.58], [4.33, 1.33, 31.64], [3.3, 7.77, 30.32], [6.76, 1.16, 30.09], [4.61, 9.07, 30.4], [8.37, 2.5, 40.69], [1.94, 6.32, 40.93], [9.67, 3.81, 40.94], [0.7, 5.07, 39.6], [2.12, 3.64, 39.61], [9.51, 6.49, 39.61], [8.38, 2.51, 38.27], [1.82, 6.19, 38.32], [9.81, 3.94, 38.32], [0.69, 5.07, 37.12], [2.14, 3.62, 36.95], [9.49, 6.51, 36.96], [8.37, 2.51, 35.57], [1.81, 6.18, 35.57], [9.81, 3.94, 35.57], [0.68, 5.06, 34.16], [2.14, 3.64, 34.29], [9.52, 6.53, 34.24], [8.37, 2.49, 32.88], [1.81, 6.24, 32.96], [9.81, 3.93, 32.86], [0.75, 5.13, 31.68], [2.14, 3.72, 31.75], [9.39, 6.49, 31.5], [8.42, 2.49, 30.42], [1.85, 6.23, 30.36], [9.76, 3.77, 30.18], [8.37, 7.62, 40.69], [1.94, 1.2, 40.93], [9.67, 8.93, 40.94], [0.7, 10.19, 39.6], [2.12, 8.76, 39.61], [9.51, 1.37, 39.61], [8.38, 7.63, 38.27], [1.82, 1.07, 38.32], [9.81, 9.06, 38.32], [0.69, 10.19, 37.12], [2.14, 8.74, 36.95], [9.49, 1.39, 36.96], [8.37, 7.63, 35.57], [1.81, 1.07, 35.57], [9.81, 9.06, 35.57], [0.67, 10.21, 34.19], [2.12, 8.76, 34.27], [9.46, 1.39, 34.2], [8.42, 7.7, 33.04], [1.82, 1.12, 32.96], [9.82, 9.05, 32.84], [0.81, 0.03, 31.75], [2.16, 8.76, 31.5], [9.5, 1.25, 31.46], [7.88, 7.19, 30.58], [1.82, 1.22, 30.33], [8.53, 8.17, 29.28]], "largest_force_eV_per_A": 0.058}, "notes_on_the_results": {"known_limit": "Against measurements of liquid metals on crystals with a gap, this method's works of separation did worse than predicting no change. They are those of ideal, clean faces, and can be many times the measured ones, above all on diamond, SiC and nitrides. Where our DFT code holds a lanthanide's 4f shell in the core, it uses pslibrary's PAW files with an added f projector. That projector was set by agreement with VASP, so a repeat in VASP isn't wholly independent. ", "warnings": ["The slab of Lu₂O₃ carries a field, by which its levels are put 0.34 eV lower at the interface than in its middle. The values are less sure for that.", "Alone, the slab of Lu₂O₃ has states deep in its gap, as a face that isn't fully reconstructed does. Its bare levels, the dipole and the work may therefore be far from a real surface's, and so may the line-up where the crystals hardly bond.", "The joined cell has rearranged, moving an atom of O in Lu₂O₃ by 1.9 Å and an atom of O in MoO₂ by 1.9 Å, and another search could end elsewhere.", "The crystals have begun to react or mix, and the values include that. These atoms have lost at least half of their shortest bonds to their own crystal, and are bonded to the other: 1 O of Lu₂O₃ (from Lu to Mo) and 1 O of MoO₂ (from Mo to Lu).", "Alone, the slab of MoO₂ has rearranged, moving an atom of O by 2.1 Å. Its bare levels are that slab's, and the work is measured against it."]}, "run_times": ["structure search with the learned potential PET-MAD and D3 (268 atoms): 1,218 s on 16 vCPUs (AMD EPYC).", "r²SCAN+rVV10 potentials and edges of a bulk crystal in our DFT code (40 atoms): 13 s on 16 vCPUs (AMD EPYC).", "HSE06 band edges of a bulk crystal in our DFT code (40 atoms): 102 s on 60 vCPUs (AMD EPYC).", "r²SCAN+rVV10 relaxation of a slab in our DFT code, 5 runs (160 to 268 atoms): 1,263 to 12,020 s each on 16 vCPUs (Intel Xeon).", "r²SCAN+rVV10 single point of a slab in our DFT code, 2 runs (268 atoms): 6,265 to 6,548 s each on 60 vCPUs (Intel Xeon).", "r²SCAN+rVV10 single point of a slab in our DFT code, 2 runs (160 atoms): 2,519 to 2,662 s each on 16 vCPUs (Intel Xeon).", "r²SCAN+rVV10 relaxation of a slab in our DFT code (108 atoms): 257 s on 16 vCPUs (Intel Xeon).", "r²SCAN+rVV10 single point of a slab in our DFT code (108 atoms): 218 s on 16 vCPUs (Intel Xeon)."]}